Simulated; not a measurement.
{"title": "Diffusion of Sb through IrO₂, as an interstitial", "series": ["Guests in IrO₂, between the sites", "Sb in conducting borides, oxides and phosphides, between the sites"], "method": "Plane-wave PAW DFT in our DFT code, in a neutral periodic cell of the ideal crystal, of fixed size, at 0 K, with no zero-point energy or spin–orbit coupling. The learned potential PET-MAD-S 1.6 proposed starting structures, and gives none of the values. r²SCAN relaxed them with quicker settings: a 2×2×2 k-mesh, a smearing of 0.2 eV, coarser grids, larger cores for a host's late metals, and plane waves that fade out around 390 eV. r²SCAN's energies are single points at those structures, on a 5×5×5 mesh (interpolated from a coarser one) with that cutoff at 570 eV and a search for lower electronic and magnetic states, and are extrapolated from a smearing of 0.1 eV to none. PBEsol, RPBE and optB86b-vdW gave single points on the coarse mesh, with spin only where r²SCAN has moments and with those structures stretched to each one's own lattice, and take r²SCAN's correction for the mesh.", "search": "The potential found 22 forms and tried 76 paths between them. r²SCAN then made 25 relaxations, screened the saddles that could matter by single points, and made 9 climbing-image elastic bands, from bent starts. No saddle's vibrations were calculated. The search lets the guest push out a host atom that stays near, but adds no other defect to the ideal crystal. This is diffusion through the perfect lattice, while in a real film grain boundaries are often much faster.", "definitions": "The migration barrier is the highest saddle of the lowest path found on which the guest can travel without end, over the defect's lowest form. The highest saddle over the guest's own element is the solution energy plus the barrier. The guest comes from rhombohedral Sb. A relaxation volume is by how much the defect would swell the crystal at a fixed shape (which the bulk modulus also assumes), and directions are on the conventional cell's three axes.", "known_errors": "Interstitials' barriers in compounds haven't been checked against measurements. In tests, a final mesh 1.6 times as dense moved 9 barriers by 0.01 eV on average (0.4% of their size, and 0.03 eV at most), and 21 vacancies' formation energies by 0.03 eV on average (1.4% of their size, and 0.13 eV at most). Cells of twice the size moved 14 barriers by 0.09 eV on average (3.0% of their size, and 0.39 eV at most), and 12 vacancies' formation energies by 0.07 eV on average (2.3% of their size, and 0.29 eV at most). VASP in our DFT code's place moved 7 barriers by 0.01 eV on average (0.3% of their size, and 0.02 eV at most), and 4 vacancies' formation energies by 0.01 eV on average (0.3% of their size, and 0.02 eV at most). The search can miss a lower path or form. Of 53 routes that a test searched again, twice as hard and with other potentials, 4 ended with a saddle or a resting form over 0.1 eV lower, and 2 with one that much higher, by up to 23% of the barrier. ", "doubts": ["Some of these results are doubtful; see the notes after them."], "host": {"name": "IrO₂", "structure": "rutile", "space_group": "P4_2/mnm (136)", "r²SCAN lattice constants, Å": [4.488, 4.488, 3.161], "r²SCAN bulk modulus, GPa": 305, "supercell": "144 sites, at least 12.69 Å from their images", "formation energy, eV per atom": {"r²SCAN": -0.95, "PBEsol": -0.88, "RPBE": -0.61, "optB86b-vdW": -0.95}, "r²SCAN mean Bader charges, e": {"Ir": 1.86, "O": -0.93}, "r²SCAN chemical potentials, in eV from the pure elements'": {"Ir-rich": {"Ir": 0.0, "O": -1.43}, "O-rich": {"Ir": -2.86, "O": 0.0}}}, "values": {"migration barrier, eV": {"r²SCAN": 1.17, "PBEsol": 0.52, "RPBE": 0.54, "optB86b-vdW": 0.57}, "solution energy, eV": {"r²SCAN": 4.93, "PBEsol": 5.32, "RPBE": 5.24, "optB86b-vdW": 5.14}, "highest saddle over the guest's own element, eV": {"r²SCAN": 6.1, "PBEsol": 5.84, "RPBE": 5.79, "optB86b-vdW": 5.72}, "directions": "That barrier is for travel along [0 0 1] or any equivalent.", "migration barrier in all three dimensions, eV": {"r²SCAN": 2.34, "PBEsol": 1.89, "RPBE": 1.62, "optB86b-vdW": 1.89}, "with the guest never resting on a host atom's site": {"lowest such form over the lowest of all, eV": {"r²SCAN": 0.56, "PBEsol": 0.36, "RPBE": 0.23, "optB86b-vdW": 0.37}, "migration barrier from that form, eV": {"r²SCAN": 0.6, "PBEsol": 0.16, "RPBE": 0.32, "optB86b-vdW": 0.21}}, "agreement": "r²SCAN, PBEsol, RPBE and optB86b-vdW put the migration barrier from 0.52 to 1.17 eV, a spread of 56% of r²SCAN's value."}, "rates": {"about": "Each is log₁₀ of a rate in s⁻¹, as ν exp(−E/kT) with that functional's energy. ν is 1.3 THz, the frequency in a sine-shaped well of the limiting hop's r²SCAN height, length and mass. That leaves out the entropy and the number of equivalent hops, which can add two or more decades, and an error of 0.1 eV is 0.75 decades at 400 °C.", "one interstitial's passages over the highest saddle": {"100 °C": {"r²SCAN": -3.6, "PBEsol": 5.1, "RPBE": 4.8, "optB86b-vdW": 4.4}, "400 °C": {"r²SCAN": 3.4, "PBEsol": 8.3, "RPBE": 8.0, "optB86b-vdW": 7.8}, "800 °C": {"r²SCAN": 6.6, "PBEsol": 9.7, "RPBE": 9.6, "optB86b-vdW": 9.4}}}, "the lowest form, in r²SCAN": {"form": "The guest is on a site of Ir, 0.06 Å from its centre. An atom of Ir (3.9 Å from the guest) lies off the sites, 1.94 Å from an atom of O.", "guest's nearest atoms' distances, Å": {"O": [1.97, 1.98, 1.98, 1.98, 2.0, 2.01]}, "guest's Bader charge, e": 3.05, "guest's Bader volume, Å³": 9.1, "guest's moment, μB": 0.0, "relaxation volume, Å³": 15.1, "atoms around the guest (x y z from it, Å)": "O 0.62 -1.06 -1.54; O -1.44 -1.35 0.00; O 1.45 1.35 -0.02; O -0.82 0.90 1.56; O 0.90 -0.86 1.56; O -0.88 0.89 -1.56; Ir 0.05 0.02 3.16; Ir -0.16 -0.05 -3.18; O 1.45 -3.06 -0.03; O -3.08 1.43 -0.02; O -1.36 3.16 -0.03; O 3.17 -1.33 -0.01"}, "the highest saddle, in r²SCAN": {"on a hop in which": "the guest moves 1.63 Å", "guest's nearest atoms' distances, Å": {"O": [2.19, 2.19, 2.43, 2.43, 2.43, 2.43], "Ir": [2.49, 2.49, 2.8, 2.8, 2.8, 2.8]}, "guest's Bader charge, e": 1.78, "guest's Bader volume, Å³": 12.4, "guest's moment, μB": 0.0, "relaxation volume, Å³": 16.4, "atoms around the guest (x y z from it, Å)": "O -1.30 1.76 0.00; O 1.30 -1.76 0.00; O -1.54 -0.95 -1.61; O -1.54 -0.95 1.61; O 1.54 0.95 1.61; O 1.54 0.95 -1.61; Ir -2.49 0.00 0.00; Ir 2.49 0.00 0.00; Ir 0.05 -2.30 1.59; Ir 0.05 -2.30 -1.60; Ir -0.05 2.30 1.59; Ir -0.05 2.30 -1.60; O -0.81 -3.14 0.00; O 0.81 3.14 0.00"}, "path": {"about": "Energies here are r²SCAN's with the quicker settings, over form A, which is the lowest with the final ones. These hops can be repeated without end, and each round advances the guest by 1.58 Å along [0 0 1] on average.", "forms": {"A": {"energy, eV": 0.0, "form": "The guest is on a site of Ir, 0.06 Å from its centre. An atom of Ir (3.9 Å from the guest) lies off the sites, 1.94 Å from an atom of O."}, "B": {"energy, eV": 1.05, "form": "The guest lies off the sites, 1.8 Å from the nearest."}}, "hops": [{"from": "B", "to": "B", "in which": "the guest moves 1.63 Å", "top, eV": 1.16}]}, "notes_on_the_results": {"doubts": ["The final run for another saddle fell 0.13 eV into another electronic or magnetic state, and the atoms weren't relaxed again."]}, "run_times": ["r²SCAN relaxation of the perfect supercell, in our DFT code (144 atoms): 59 s on 16 vCPUs (AMD EPYC).", "r²SCAN single points at the full cutoff, on the fine mesh with a search for lower electronic states, and on the coarse mesh, in our DFT code (144 atoms): 539 s on 32 vCPUs (AMD EPYC).", "single points in PBEsol, RPBE, optB86b-vdW, in our DFT code (144 atoms): 159 s on 8 vCPUs (AMD EPYC).", "relaxations of a reference crystal or molecule in each functional, in our DFT code, 8 runs (1 to 6 atoms): 8 to 62 s each on 8 vCPUs (AMD EPYC).", "a search for forms and paths with the learned potential PET-MAD-S 1.6, which only proposes structures, 2 runs (145 atoms): 1,747 to 2,765 s each on 8 vCPUs (AMD EPYC, Intel Xeon).", "a stretch of the search for the lowest path, which is many r²SCAN relaxations and elastic bands, in our DFT code (145 atoms): 486 s on one H100.", "r²SCAN single points at the full cutoff, on the fine mesh with a search for lower electronic states, and on the coarse mesh, in our DFT code, 5 runs (145 atoms): 63 to 84 s each on one H100.", "single points in PBEsol, RPBE, optB86b-vdW, in our DFT code (145 atoms): 84 s on one H100."]}